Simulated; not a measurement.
{"series": "The antiphase boundary on (1 1 0) in zinc-blende AlAs, by free carriers", "what_changes": "the free carriers", "about": "These values are gathered from the members' own records, and the series may have further members that aren't given here. A pair of members is compared in the methods that have both. The methods disagree on it if two put it in opposite orders, each by more than any stated margin, and it's otherwise too close to tell if one is within that margin. Signs are counted likewise. A percentage is null where the mean size is within the margin. Agreement between methods doesn't show that they're right.", "quantities": [{"quantity": "the fault's energy, in mJ/m²", "methods_and_checks": [{"for": ["10×10²⁰ free electrons per cm³", "2×10²⁰ free electrons per cm³", "2×10²⁰ free holes per cm³", "10×10²⁰ free holes per cm³"], "about": "r²SCAN relaxed a member in the DFT code, with plane waves and PAW, and any other functional is a single point on that structure, scaled to its own volume but for HSE06 and TASK. The carriers have a uniform background of opposite charge in place of dopants, in the neutral crystal's lattice. The smearing weakens their binding, and a deep level can draw only on the carriers of this short cell. Boundaries of this sort haven't been checked against measurements. The effect of strain or of carriers hasn't been checked against measurements."}, {"for": ["none"], "about": "r²SCAN relaxed a member in the DFT code, with plane waves and PAW, and any other functional is a single point on that structure, scaled to its own volume but for HSE06 and TASK. Boundaries of this sort haven't been checked against measurements."}], "members": [{"member": "10×10²⁰ free electrons per cm³", "note": "In HSE06 the DFT code warned of excitonic_instability. That is a numerical caution on a cell with little or no gap, and not a finding.", "r2SCAN": 947.0, "HSE06": 904.0, "PBEsol": 830.0, "LDA": 865.0}, {"member": "2×10²⁰ free electrons per cm³", "note": "In HSE06 the DFT code warned of excitonic_instability. That is a numerical caution on a cell with little or no gap, and not a finding.", "r2SCAN": 972.0, "HSE06": 922.0, "PBEsol": 847.0, "LDA": 881.0}, {"member": "none", "r2SCAN": 978.0, "HSE06": 927.0, "PBEsol": 852.0, "LDA": 886.0}, {"member": "2×10²⁰ free holes per cm³", "note": "In HSE06 the DFT code warned of excitonic_instability. That is a numerical caution on a cell with little or no gap, and not a finding.", "r2SCAN": 934.0, "HSE06": 883.0, "PBEsol": 816.0, "LDA": 848.0}, {"member": "10×10²⁰ free holes per cm³", "note": "In HSE06 the DFT code warned of excitonic_instability. That is a numerical caution on a cell with little or no gap, and not a finding.", "r2SCAN": 821.0, "HSE06": 760.0, "PBEsol": 719.0, "LDA": 749.0}], "agreement": {"margin": 2.0, "all methods": {"on_each_member's_sign": {"agree": 5, "disagree": 0}, "on_each_pair's_order": {"agree": 10, "disagree": 0}}, "HSE06 against r2SCAN": {"on_each_member's_sign": {"agree": 5, "disagree": 0}, "on_each_pair's_order": {"agree": 10, "disagree": 0}, "mean_difference": -51.2, "mean_absolute_difference_as_percent_of_the_mean_size": 5.5, "mean_absolute_difference_in_changes_between_members_as_percent_of_their_mean_size": 10.5}, "PBEsol against r2SCAN": {"on_each_member's_sign": {"agree": 5, "disagree": 0}, "on_each_pair's_order": {"agree": 10, "disagree": 0}, "mean_difference": -118.0, "mean_absolute_difference_as_percent_of_the_mean_size": 12.6, "mean_absolute_difference_in_changes_between_members_as_percent_of_their_mean_size": 15.9}, "LDA against r2SCAN": {"on_each_member's_sign": {"agree": 5, "disagree": 0}, "on_each_pair's_order": {"agree": 10, "disagree": 0}, "mean_difference": -84.6, "mean_absolute_difference_as_percent_of_the_mean_size": 9.1, "mean_absolute_difference_in_changes_between_members_as_percent_of_their_mean_size": 13.9}}}]}